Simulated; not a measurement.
{"formula": "Sr2YAsO6", "space_group": "Fm-3m", "property": "elastic stiffness", "method": {"name": "r²SCAN, from the stresses under strains of about 1% with the atoms relaxed, at 0 K", "program": "dft", "known_error": "In our tests of r²SCAN on semiconductors and insulators without moments, the bulk modulus was typically 6% from the measured one (167 crystals), and the shear modulus 4%, mostly too high (57)."}, "notes": ["The constants are the independent ones, in Voigt's notation.", "The first three moduli are a polycrystal's, as Hill's means of Reuss's and Voigt's bounds, and they give the sound speeds and the Debye temperature. The hydrostatic bulk modulus is a single crystal's, in the limit of zero pressure. The minimum conductivity is Cahill's estimate of what vibrations alone would carry in the same solid fully disordered, at high temperature, and isn't the crystal's.", "An elastically stable crystal can still have unstable vibrations.", "The remaining notes are on the crystal's structure and ground state.", "The gap in r²SCAN is typically 20 to 30% too narrow, by our tests."], "structure": {"cell": {"a": 8.038}, "sites": [["Sr", "8c", 0.25, 0.25, 0.25], ["Y", "4a", 0, 0, 0], ["As", "4b", 0.5, 0.5, 0.5], ["O", "24e", 0.2719, 0, 0]], "relaxed_in": "r²SCAN", "starting_structure": "a guess, made by putting other elements into a known structure and scaling its cell"}, "values": {"bulk_modulus_GPa": 159, "shear_modulus_GPa": 84.7, "young_modulus_GPa": 216, "poisson_ratio": 0.27, "elastically_stable": true, "elastic_constants_GPa": {"C11": 312, "C12": 82.6, "C44": 69.0}, "density_g_per_cm3": 5.56, "hydrostatic_bulk_modulus_GPa": 159, "bulk_modulus_bounds_GPa": [159, 159], "shear_modulus_bounds_GPa": [82.1, 87.3], "universal_anisotropy_index": 0.32, "bulk_over_shear_modulus": 1.88, "young_moduli_along_x_y_z_GPa": [277, 277, 277], "linear_compressibilities_along_x_y_z_per_TPa": [2.1, 2.1, 2.1], "longitudinal_sound_speed_km_per_s": 6.99, "transverse_sound_speed_km_per_s": 3.9, "mean_sound_speed_km_per_s": 4.34, "debye_temperature_K": 550, "minimum_lattice_thermal_conductivity_W_per_m_K": 1.5}, "ground_state": {"method": "r²SCAN", "program": "dft", "energy_above_hull_meV_per_atom": 67, "magnetic_order": "none"}, "run_times": {"this_property": ["r²SCAN relaxation in a fixed cell for the elastic constants, 3 runs (10 atoms, 5×5×5 k-mesh): from 8 s (2 steps) to 16 s (4 steps) on 4 vCPUs (AMD EPYC), summing to 39 s."]}}